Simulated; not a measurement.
{"property": "segregation of a dopant, solute or vacancy to a planar fault", "host": "GaN", "host_structure": "wurtzite", "fault": "extrinsic stacking fault on (0 0 0 1)", "guest": "S on a site of N, at a charge of +1", "series": ["Guests on sites of N at the extrinsic stacking fault on (0 0 0 1) in wurtzite GaN"], "definition": "A segregation energy is that of the cell with the guest at a site, less that with it at the reference, 13.9 Å from the fault's middle. A negative one means that the fault binds the guest. The cell has a uniform background of opposite charge, and no free carriers. The record is for this charge alone, which needn't be the stable one. The fault is polar: in r²SCAN an electron's potential energy steps by −0.287 eV across it, as the height rises towards the cation face. So a positive guest lies 0.287 eV higher anywhere above the fault, until free carriers screen the step. Its energies are shifted to count from the crystal on the other side, with the repeated cell's own field taken out. Every method takes r²SCAN's step, so they agree more than they otherwise would.", "method": "r²SCAN, with plane waves and PAW, in a fixed periodic cell of 264 sites, in which the faults lie 29 Å apart and the guest 11.0 Å from its images. The learned potential PET-MAD, which knows no charge, relaxed 24 starts, with the guest or its neighbours pushed off each site. r²SCAN relaxed every atom, from each ideal site, shaken and without symmetry. The plane waves faded out smoothly about a cutoff of 510 eV, with Gaussian smearing of 0.01 eV, and energies are taken to zero width. The k-mesh was 2×2×1, shifted off Γ. The DFT code's search for lower electronic states ran on each final structure, and included magnetic ones. HSE06 and PBEsol repeated the main sites as single points on r²SCAN's structures, at 480 and 480 eV. The structures were scaled by 1.000 for PBEsol, which brings the pure host to that functional's own volume. There is no spin–orbit coupling, and no vibration or temperature. Neighbours are listed out to 2.37 Å, or to 1.22 times the nearest one's distance if that is more.", "known_errors": "No segregation energy has been checked against a measurement. Wider or longer cells moved ten guests' energies by 0.003 eV (3%) on average, and at most by 0.019. A search with about three times the starts, and harder shakes, changed one of 32 cases drawn at random by over 0.01 eV: an interstitial H, by 0.08. None of those guests had a lone pair.", "segregation_energy_on_the_site_nearest_the_fault's_middle_eV": {"r2SCAN": 0.134, "HSE06": 0.124, "PBEsol": 0.146}, "agreement": "The methods agree on the sign. They span 0.022, or 16% of their mean size.", "lowest_site_near_the_fault": {"height_ang": -4.21, "segregation_energy_eV": {"r2SCAN": -0.016, "HSE06": -0.029, "PBEsol": -0.002}}, "sites": [{"height_ang": 0.98, "segregation_energy_eV": {"r2SCAN": 0.134, "HSE06": 0.124, "PBEsol": 0.146}, "r2SCAN": {"without_the_guest": {"stacking": "cubic", "neighbours_ang": "3 Ga at 1.947, 1 Ga at 1.953", "bader_charge_e": -1.66}, "neighbours_ang": "3 Ga at 2.249, 1 Ga at 2.264", "move_off_the_site_ang": 0.01, "bader_charge_e": -1.04, "gap_on_a_mesh_that_misses_the_band_edges_eV": 2.68}}, {"height_ang": -1.62, "segregation_energy_eV": {"r2SCAN": 0.016, "HSE06": -0.005, "PBEsol": 0.035}, "r2SCAN": {"without_the_guest": {"stacking": "cubic", "neighbours_ang": "3 Ga at 1.947, 1 Ga at 1.954", "bader_charge_e": -1.66}, "neighbours_ang": "3 Ga at 2.249, 1 Ga at 2.275", "move_off_the_site_ang": 0.03, "bader_charge_e": -1.05, "gap_on_a_mesh_that_misses_the_band_edges_eV": 2.74}}, {"height_ang": 3.57, "segregation_energy_eV": {"r2SCAN": 0.248}, "r2SCAN": {"without_the_guest": {"stacking": "cubic", "neighbours_ang": "3 Ga at 1.948, 1 Ga at 1.953", "bader_charge_e": -1.66}, "neighbours_ang": "3 Ga at 2.252, 1 Ga at 2.261", "move_off_the_site_ang": 0.03, "bader_charge_e": -1.05, "gap_on_a_mesh_that_misses_the_band_edges_eV": 2.66}}, {"height_ang": -4.21, "segregation_energy_eV": {"r2SCAN": -0.016, "HSE06": -0.029, "PBEsol": -0.002}, "r2SCAN": {"without_the_guest": {"stacking": "hexagonal", "neighbours_ang": "3 Ga at 1.946, 1 Ga at 1.952", "bader_charge_e": -1.66}, "neighbours_ang": "3 Ga at 2.249, 1 Ga at 2.276", "move_off_the_site_ang": 0.02, "bader_charge_e": -1.05, "gap_on_a_mesh_that_misses_the_band_edges_eV": 2.79}}, {"height_ang": -11.99, "segregation_energy_eV": {"r2SCAN": 0.0}, "r2SCAN": {"without_the_guest": {"stacking": "hexagonal", "neighbours_ang": "4 Ga at 1.948", "bader_charge_e": -1.67}, "neighbours_ang": "3 Ga at 2.251, 1 Ga at 2.272", "move_off_the_site_ang": 0.03, "bader_charge_e": -1.06, "gap_on_a_mesh_that_misses_the_band_edges_eV": 2.88}}, {"height_ang": 13.94, "role": "the reference", "stands_at_eV": 0.287, "r2SCAN": {"without_the_guest": {"stacking": "hexagonal", "neighbours_ang": "4 Ga at 1.948", "bader_charge_e": -1.67}, "neighbours_ang": "3 Ga at 2.252, 1 Ga at 2.272", "move_off_the_site_ang": 0.03, "bader_charge_e": -1.06, "gap_on_a_mesh_that_misses_the_band_edges_eV": 2.81}}], "clean_fault_r2SCAN": {"energy_mJ_per_m2": 78.7, "expansion_along_the_normal_ang": 0.013, "volume_for_each_site_ang3": 11.38}, "perfect_crystal_r2SCAN": {"space_group": "P6_3mc (186)", "unstrained_cell_to_which_the_indices_refer": {"a_ang": 3.184, "b_ang": 3.184, "c_ang": 5.184, "alpha": 90.0, "beta": 90.0, "gamma": 120.0}, "bulk_modulus_at_fixed_shape_and_sites_GPa": 197, "unstrained_gap_eV": 2.37}, "structures_r2SCAN": {"about": "The atoms are those nearest the guest, in Å from it, with z along the fault's normal.", "cell_ang": [[9.551, -5.514, 0.0], [0.0, 11.029, 0.0], [0.0, 0.0, 28.526]], "at_a_height_of_0.98_ang": ["S 0.000 0.000 0.000", "Ga 1.834 1.059 0.758", "Ga 0.000 -2.118 0.757", "Ga -1.834 1.059 0.757", "Ga 0.000 0.000 -2.264", "N -1.621 -0.936 -2.641", "N 1.620 2.802 0.007", "N 3.237 0.002 0.007", "N -1.617 -2.804 0.007", "N 1.617 -2.804 0.007", "N -3.237 0.002 0.007", "N -1.620 2.802 0.007", "N 0.000 1.873 -2.641", "N 1.622 -0.936 -2.641", "N -1.620 0.935 2.656", "N 1.621 0.935 2.656", "N 0.000 -1.872 2.656"], "at_the_reference": ["S 0.000 0.000 0.000", "Ga 1.831 1.057 0.775", "Ga -1.831 1.057 0.775", "Ga 0.000 -2.114 0.775", "Ga -0.001 0.000 -2.272", "N 1.624 0.938 -2.625", "N -1.626 0.938 -2.625", "N -0.001 -1.876 -2.625", "N 1.622 2.800 0.026", "N 3.236 0.005 0.026", "N -1.614 -2.805 0.026", "N 1.614 -2.805 0.026", "N -3.236 0.005 0.026", "N -1.622 2.800 0.026", "N -1.618 0.935 2.670", "N 0.001 -1.869 2.670", "N 1.620 0.935 2.671", "Ga 0.001 0.000 3.265"]}, "run_times": ["r²SCAN relaxation of the perfect crystal, in the DFT code (4 atoms): 12 s on 8 vCPUs (AMD EPYC).", "r²SCAN relaxation of a fault, with single points of it and of the perfect crystal, in the DFT code, 2 runs (22 to 42 atoms): 70 to 102 s each on 16 vCPUs (AMD EPYC).", "a search of a guest's sites and forms on the learned potential PET-MAD (264 atoms): 155 s on 16 vCPUs (Intel Xeon).", "r²SCAN runs of the wide cell without a guest, in the DFT code, 2 runs (264 atoms): 32 to 280 s each on 16 vCPUs (AMD EPYC).", "r²SCAN relaxation and single point of a guest at one site, in the DFT code, 6 runs (264 atoms): 448 to 780 s each on 16 vCPUs (AMD EPYC).", "HSE06 single points on r²SCAN's structures, in the DFT code (264 atoms): 123 s on one H100.", "PBEsol search for the perfect crystal's volume, in the DFT code (4 atoms): 4 s on 8 vCPUs (AMD EPYC).", "PBEsol single points on r²SCAN's structures, in the DFT code, 4 runs (264 atoms): 279 to 333 s each on 16 vCPUs (AMD EPYC)."]}